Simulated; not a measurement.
{"reaction": "Ir(EtCp)(chd) + H → Ir(cyclo[C(CH2CH2)CHCHCHCH])(chd) + H2", "what": "Abstraction in the gas: H takes H from C.", "abbreviations": {"EtCp": "ethylcyclopentadienyl, C7H9", "chd": "1,3-cyclohexadiene, C6H8"}, "about": "One reaction of two uncharged molecules in the gas. The first is a precursor for atomic layer or chemical vapour deposition, a fragment of one or the product of its earlier exchanges, and the other a co-reactant, etchant, by-product or radical that it may meet. Such reactions run where doses overlap, and are only analogues of those on a surface. The reaction was listed by rule, so the same pair may react faster in another way, and its molecules may never have been made. Each is taken as a monomer, though some, such as BH3 and many of Al's, dimerise. Formulas show which atoms are joined, and no multiple bonds.", "method": {"program": "PySCF 2.15.1, in Gaussian basis sets with density fitting. Elements beyond Kr have scalar-relativistic core potentials, and lighter ones no relativity.", "search": "The learned potential OrbMol-v2 searched each molecule's shapes, conformers and spins. It sought the path from random guesses with the bonds half made, and by drawing the free molecules together, and followed each saddle down on both sides. Isomers of one complex are taken to interconvert freely.", "structures": "The lowest few forms of each molecule and the lowest path's saddles were relaxed in ωB97X-D3(BJ), in def2-TZVP with def2-SVP on C and H. So were that path's intermediates, and the reactants' complex and the deepest one where the potential binds them by over 34 kJ/mol, in one whole spin. That functional also gave the harmonic vibrations (by finite differences), the dipoles, the Mayer bond orders and the Hirshfeld charges, whose free atoms are spherical, spin-restricted Hartree–Fock ones.", "energies": "Single points on those structures in def2-TZVPD, with no counterpoise correction. ωB97M-V is the main method, and each molecule has the spin that is lowest in it. Open shells are unrestricted, and so is a singlet saddle, pair's complex or molecule with a partly filled d shell, where ωB97X-D3(BJ) finds that lower. Those states were tested for stability only in that functional, from which the others start. The d⁰ molecules of Cr, Ru and Os were tested too, unless a doubt says otherwise, but are taken as open shells only where all four functionals prefer that by 8 kJ/mol or more, since exact exchange favours it. Other singlet molecules are restricted and untested. r²SCAN has no exact exchange, and usually puts barriers too low. Spin–orbit coupling is left out, but for the levels of free O, OH and halogen atoms, which are from separate first-order PBE0 runs in our DFT code.", "thermal_terms": "Ideal gases at 1 bar, of rigid rotors with unscaled harmonic vibrations, each in one conformer. The entropy of modes under about 100 cm⁻¹ is damped by Grimme's formula. All the methods share these terms.", "rates": "Transition-state theory from the free reactants over each saddle, with Eckart's tunnelling. That is in series with their meeting, as hard spheres 5 Å across, and with the products' parting, by detailed balance with such a meeting (or for a single product, with its falling apart at kT/h). They're forward rates, in the limit of high pressure, with any complex in a steady state. An error of 10 kJ/mol changes one eightfold at 300 °C. The shared entropies' error can be tenfold too, and isn't in the spread."}, "known_errors": ["Against measurements on small molecules, ωB97M-V missed three of our five marks. Its reaction enthalpies are off by 7 kJ/mol on average (8%) in 27 cases with no transition metal, which passed, and by 20 (24%) in 14 with one, which missed. Its 16 rates of abstraction are off threefold on average, which passed. Its 12 other rates are off twentyfold, and their changes between like cases by 106%, which missed. The worst are its only two of transition metals: Ti(NMe2)4 with NH3 is ten million times too slow, for no known reason, and Fe(CO)4 with H2, which changes spin, 20,000 times too fast. Its 20 activation energies are off by 7 kJ/mol (42%), which missed. In that order CCSD(T), which lacks that Ti case, is off by 6%, 16%, elevenfold, eightfold and 21%. Four more cases have no calculated rate. Nearly all the rates are of silanes and germanes, and none is of Mo, W, Ru, Rh or Ir, nor of an exchange between centres, a silylation, an addition to an oxo or a transfer of O.", "In 47 random cases with a rate, most of them small, a separate search from other random starts gave one over ten times higher in 1 (2%), by 300,000 times, and over ten times lower in 2.", "DFT refines only the potential's lowest saddle for a stage, unless that fails. "], "molecules": {"Ir(EtCp)(chd)": {"spin": "singlet", "reacting_bonds": ["C–H 1.10 Å, order 0.97"], "charges_e": ["Ir +0.15", "C -0.12"], "dipole_D": 1.07, "symmetry_number": 1}, "H": {"spin": "doublet", "dipole_D": 0.0, "symmetry_number": 1}, "Ir(cyclo[C(CH2CH2)CHCHCHCH])(chd)": {"spin": "doublet", "charges_e": ["Ir +0.15"], "dipole_D": 1.18, "symmetry_number": 1}, "H2": {"spin": "singlet", "reacting_bonds": ["H–H 0.76 Å, order 1.00"], "dipole_D": 0.0, "symmetry_number": 2}}, "reaction_enthalpy_at_298_K_kJ_mol": {"ωB97M-V": -8.3, "PW6B95-D3(BJ)": -10.9, "PBE0-D3(BJ)": -6.8, "r²SCAN-D4": -27.0, "range": "20.2 kJ/mol, 152% of their mean size", "signs": "agree"}, "of_which_zero_point_kJ_mol": -13.2, "reaction_entropy_at_298_K_J_mol_K": 23.9, "ωB97M-V_reaction_free_energy_at_1_bar_kJ_mol": {"100 °C": -17.3, "200 °C": -20.2, "300 °C": -23.3, "400 °C": -26.4}, "paths": [{"whole_spin": "doublet", "tries": 224, "path": "The lowest found. A lower one may exist.", "stages": [{"saddle_between": "the reactants' complex and the products' complex, by descents on the potential, whose saddle is like this one", "imaginary_mode_cm-1": "1346i", "enthalpy_over_the_free_reactants_at_298_K_kJ_mol": {"ωB97M-V": 39.2, "PW6B95-D3(BJ)": 31.0, "PBE0-D3(BJ)": 26.1, "r²SCAN-D4": 9.7, "range": "29.5 kJ/mol, 111% of their mean size", "signs": "agree"}, "of_which_zero_point_kJ_mol": -6.7, "entropy_at_298_K_J_mol_K": -95.6, "parting": ["C–H 1.39 Å, order 0.44"], "forming": ["H–H 0.93 Å, order 0.55"], "charge_on_the_first_reactants_atoms_e": 0.04, "spin_on_them": 0.62, "structure_Å": "Ir 0.00 0.00 0.00; C 3.72 0.31 0.49; H 4.73 0.69 0.27; H 4.03 -0.80 1.26; H 3.22 -0.13 -0.38; C 2.85 1.23 1.32; H 2.77 2.21 0.81; H 3.35 1.44 2.28; C 1.46 0.72 1.57; C 0.26 1.50 1.57; H 0.22 2.58 1.38; C -0.85 0.66 1.91; H -1.89 0.97 2.04; C -0.33 -0.67 2.07; H -0.92 -1.55 2.32; C 1.09 -0.63 1.88; H 1.76 -1.48 1.96; C 0.39 -1.14 -1.73; H 1.21 -1.86 -1.78; C 0.58 0.26 -2.01; H 1.55 0.67 -2.29; C -0.60 1.05 -1.73; H -0.45 2.13 -1.74; C -1.96 0.60 -2.27; H -2.02 0.81 -3.36; H -2.74 1.21 -1.80; C -2.16 -0.89 -1.97; H -3.05 -1.04 -1.34; H -2.34 -1.47 -2.90; C -0.94 -1.44 -1.24; H -1.07 -2.45 -0.83; H 4.24 -1.51 1.82"}]}], "rates": {"°C": [100, 200, 300, 400], "log10_rate_constant_cm3_per_molecule_and_s": {"ωB97M-V": [-16.4, -15.3, -14.5, -13.9], "PW6B95-D3(BJ)": [-15.2, -14.4, -13.7, -13.3], "PBE0-D3(BJ)": [-14.5, -13.8, -13.3, -12.9], "r²SCAN-D4": [-12.3, -12.0, -11.8, -11.6], "range": [4.1, 3.3, 2.7, 2.3]}, "ωB97M-V_log10_chance_per_collision": [-7.7, -6.6, -5.9, -5.4], "ωB97M-V_limited_at_300_°C_by": "a saddle", "ωB97M-V_tunnelling_factor_at_the_highest_saddle": [3.6, 2.2, 1.7, 1.5]}, "run_times": ["search over shapes, conformers and spins, with the learned potential OrbMol-v2, 2 runs (30 to 31 atoms): 160 to 228 s each on 16 vCPUs (AMD EPYC).", "ωB97X-D3(BJ) relaxations and vibrations, and single points in four functionals, in PySCF, 2 runs (30 to 31 atoms): 3,992 to 8,925 s each on 16 vCPUs (AMD EPYC).", "ωB97X-D3(BJ) relaxations and vibrations, and single points in four functionals, in PySCF, 2 runs (1 to 2 atoms): 3 to 8 s each on 4 vCPUs (AMD EPYC).", "search over shapes, conformers and spins, with the learned potential OrbMol-v2 (2 atoms): 12 s on 4 vCPUs (Intel Xeon).", "search for a reaction's path, with the learned potential OrbMol-v2, 2 runs (32 atoms): 807 to 1,332 s each on 16 vCPUs (AMD EPYC, Intel Xeon).", "ωB97X-D3(BJ) saddle search and vibrations, and single points in four functionals, in PySCF (32 atoms): 4,009 s on 16 vCPUs (Intel Xeon).", "ωB97X-D3(BJ) relaxation of a complex, its vibrations, and single points in four functionals, in PySCF (32 atoms): 6,265 s on 16 vCPUs (AMD EPYC)."]}